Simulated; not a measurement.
{"series": "Guests at the Σ3 (112)[1-10] symmetric tilt boundary of W (bcc)", "what_changes": "the guest", "about": "These values are gathered from the members' own records, and the series may have further members that aren't given here. A pair of members is compared in the methods that have both. The methods disagree on it if two put it in opposite orders, each by more than any stated margin, and it's otherwise too close to tell if one is within that margin. Signs are counted likewise. A percentage is null where the mean size is within the margin. Agreement between methods doesn't show that they're right.", "quantities": [{"quantity": "segregation energy, in eV: the guest's lowest form at the boundary less its lowest in the bulk, so negative where it's bound", "methods_and_checks": ["r²SCAN relaxations, from a learned potential's search, with the other methods as single points on those structures, scaled to their own lattices. They're at 0 K, with one guest in a small periodic cell. In our tests on 14 cases in metals, twice the area moved the lowest segregation energy by 0.04 eV on average (6% of the mean size, and at most 0.20 eV), and the change in the work of separation by 0.05 eV on average (5% of the mean size, and at most 0.39 eV). Harder searches on other potentials found a form over 0.05 eV lower, in the bulk or at the boundary, in none of 40 random cases, and on the faces in 1 of 40. This sort missed its lab check, of segregation energies in metals. Differences between guests' enthalpies in one metal were off by 0.43 eV, or 139% of their measured size. The median of three of our higher-energy boundaries stood for a polycrystal. Ours is the lowest site's energy at 0 K, while a measurement is made hot, and averages over many sites."], "members": [{"member": "H", "r²SCAN": -0.65, "PBEsol": -0.67, "RPBE": -0.61}, {"member": "B", "r²SCAN": -1.7, "PBEsol": -1.64, "RPBE": -1.54}, {"member": "C", "r²SCAN": -1.7, "PBEsol": -1.67, "RPBE": -1.56}, {"member": "N", "r²SCAN": -1.84, "PBEsol": -1.82, "RPBE": -1.68}, {"member": "O", "r²SCAN": -1.77, "PBEsol": -1.67, "RPBE": -1.53}, {"member": "F", "r²SCAN": -1.15, "PBEsol": -1.02, "RPBE": -1.04}, {"member": "Mg", "r²SCAN": -0.12, "PBEsol": -0.04, "RPBE": -0.07}, {"member": "Al", "r²SCAN": -0.19, "PBEsol": -0.12, "RPBE": -0.14}, {"member": "Si", "r²SCAN": -0.41, "PBEsol": -0.34, "RPBE": -0.36}, {"member": "P", "r²SCAN": -0.73, "PBEsol": -0.58, "RPBE": -0.61}, {"member": "S", "r²SCAN": -0.74, "PBEsol": -0.55, "RPBE": -0.56}, {"member": "Cl", "r²SCAN": -0.87, "PBEsol": -0.7, "RPBE": -0.76}, {"member": "Ti", "note": "In PBEsol, at the boundary, there's no value. Another form or spin state lies over 0.05 eV below r²SCAN's lowest there, in that method.", "r²SCAN": 0.15, "RPBE": 0.17}, {"member": "Cu", "r²SCAN": -0.45, "PBEsol": -0.38, "RPBE": -0.37}, {"member": "Zn", "r²SCAN": -0.34, "PBEsol": -0.26, "RPBE": -0.27}, {"member": "Ge", "r²SCAN": -0.51, "PBEsol": -0.42, "RPBE": -0.44}, {"member": "Zr", "r²SCAN": -0.07, "PBEsol": -0.02, "RPBE": -0.04}, {"member": "Mo", "r²SCAN": -0.05, "PBEsol": -0.04, "RPBE": -0.04}, {"member": "Ru", "r²SCAN": -0.63, "PBEsol": -0.59, "RPBE": -0.58}, {"member": "Ag", "r²SCAN": -0.55, "PBEsol": -0.48, "RPBE": -0.47}, {"member": "Sn", "r²SCAN": -0.46, "PBEsol": -0.41, "RPBE": -0.42}, {"member": "Ta", "r²SCAN": 0.02, "PBEsol": 0.04, "RPBE": 0.03}, {"member": "Re", "r²SCAN": -0.25, "PBEsol": -0.25, "RPBE": -0.25}], "agreement": {"margin": 0.05, "all methods": {"on_each_member's_sign": {"agree": 19, "disagree": 0, "too_close_to_tell": 4}, "on_each_pair's_order": {"agree": 232, "disagree": 2, "too_close_to_tell": 19}}, "RPBE against r²SCAN": {"on_each_member's_sign": {"agree": 20, "disagree": 0, "too_close_to_tell": 3}, "on_each_pair's_order": {"agree": 234, "disagree": 0, "too_close_to_tell": 19}, "mean_difference": 0.0813, "mean_absolute_difference_as_percent_of_the_mean_size": 12.2, "mean_absolute_difference_in_changes_between_members_as_percent_of_their_mean_size": 10.5}, "PBEsol against r²SCAN": {"on_each_member's_sign": {"agree": 18, "disagree": 0, "too_close_to_tell": 4}, "on_each_pair's_order": {"agree": 211, "disagree": 2, "too_close_to_tell": 18}, "mean_difference": 0.0695, "mean_absolute_difference_as_percent_of_the_mean_size": 10.3, "mean_absolute_difference_in_changes_between_members_as_percent_of_their_mean_size": 9.4}}}, {"quantity": "change in the ideal work of separation, in eV for each guest, when the boundary is parted into two free faces, with the guest in its lowest form on or just under either face", "methods_and_checks": ["r²SCAN relaxations, from a learned potential's search, with the other methods as single points on those structures, scaled to their own lattices. They're at 0 K, with one guest in a small periodic cell. In our tests on 14 cases in metals, twice the area moved the lowest segregation energy by 0.04 eV on average (6% of the mean size, and at most 0.20 eV), and the change in the work of separation by 0.05 eV on average (5% of the mean size, and at most 0.39 eV). Harder searches on other potentials found a form over 0.05 eV lower, in the bulk or at the boundary, in none of 40 random cases, and on the faces in 1 of 40. This sort passed its lab check, of the sign of a guest's effect on cohesion in metals. Most of those measurements are loose, and the size of the change is unchecked."], "members": [{"member": "H", "r²SCAN": -1.36, "PBEsol": -1.19, "RPBE": -1.31}, {"member": "B", "r²SCAN": -1.09, "PBEsol": -1.02, "RPBE": -0.93}, {"member": "C", "r²SCAN": -0.39, "PBEsol": -0.3, "RPBE": -0.34}, {"member": "N", "r²SCAN": -1.21, "PBEsol": -1.04, "RPBE": -1.38}, {"member": "O", "r²SCAN": -3.69, "PBEsol": -3.54, "RPBE": -3.86}, {"member": "F", "r²SCAN": -6.03, "PBEsol": -5.91, "RPBE": -5.85}, {"member": "Mg", "r²SCAN": -2.06, "PBEsol": -2.15, "RPBE": -1.93}, {"member": "Al", "r²SCAN": -1.21, "PBEsol": -1.22, "RPBE": -1.11}, {"member": "Si", "r²SCAN": -1.79, "PBEsol": -1.66, "RPBE": -1.65}, {"member": "P", "r²SCAN": -3.2, "PBEsol": -2.83, "RPBE": -2.99}, {"member": "S", "r²SCAN": -4.89, "PBEsol": -4.28, "RPBE": -4.66}, {"member": "Cl", "r²SCAN": -7.1, "PBEsol": -6.42, "RPBE": -6.73}, {"member": "Ti", "note": "In PBEsol, at the boundary, there's no value. Another form or spin state lies over 0.05 eV below r²SCAN's lowest there, in that method.", "r²SCAN": -0.46, "RPBE": -0.4}, {"member": "Cu", "r²SCAN": -1.25, "PBEsol": -1.23, "RPBE": -1.32}, {"member": "Zn", "r²SCAN": -1.43, "PBEsol": -1.47, "RPBE": -1.52}, {"member": "Ge", "r²SCAN": -2.35, "PBEsol": -2.22, "RPBE": -2.22}, {"member": "Zr", "r²SCAN": -1.47, "PBEsol": -1.4, "RPBE": -1.29}, {"member": "Mo", "r²SCAN": -0.3, "PBEsol": -0.26, "RPBE": -0.28}, {"member": "Ru", "r²SCAN": -0.75, "PBEsol": -0.65, "RPBE": -0.72}, {"member": "Ag", "r²SCAN": -2.36, "PBEsol": -2.2, "RPBE": -2.47}, {"member": "Sn", "r²SCAN": -3.1, "PBEsol": -3.01, "RPBE": -3.0}, {"member": "Ta", "r²SCAN": -0.14, "PBEsol": -0.17, "RPBE": -0.12}, {"member": "Re", "r²SCAN": -0.16, "PBEsol": -0.12, "RPBE": -0.17}], "agreement": {"margin": 0.05, "all methods": {"on_each_member's_sign": {"agree": 23, "disagree": 0}, "on_each_pair's_order": {"agree": 237, "disagree": 5, "too_close_to_tell": 11}}, "RPBE against r²SCAN": {"on_each_member's_sign": {"agree": 23, "disagree": 0}, "on_each_pair's_order": {"agree": 241, "disagree": 2, "too_close_to_tell": 10}, "mean_difference": 0.067, "mean_absolute_difference_as_percent_of_the_mean_size": 5.8, "mean_absolute_difference_in_changes_between_members_as_percent_of_their_mean_size": 7.7}, "PBEsol against r²SCAN": {"on_each_member's_sign": {"agree": 22, "disagree": 0}, "on_each_pair's_order": {"agree": 219, "disagree": 1, "too_close_to_tell": 11}, "mean_difference": 0.138, "mean_absolute_difference_as_percent_of_the_mean_size": 7.1, "mean_absolute_difference_in_changes_between_members_as_percent_of_their_mean_size": 9.3}}}]}